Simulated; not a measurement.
{"formula": "K2CmCl5", "space_group": "Pnma", "property": "orbital make-up of the electronic states", "method": {"name": "r²SCAN+rVV10, with Löwdin's projections of the states", "program": "our DFT code", "known_error": "In our tests on 61 crystals, our DFT code and VASP agreed within 0.05 eV on a centre and 1 point on a share nine times in ten, but another choice of orbitals often changes a share by 10 to 60% of itself, and typically moves a centre by 0.1 eV, or by 0.3 for an early metal's d and 0.7 for a metal's p."}, "notes": ["Our DFT code projects the states on free atoms' orbitals, made orthogonal by Löwdin's method, and our own script averages over energy, so counts and shares are approximate.", "A shell's centre is the mean energy of the middle 80% of its filled states, over all its element's atoms, and its marks are the means around their 10% and 90% points. Its count includes its share of the bonds, so a formally empty shell has one too.", "Energies are from the valence-band top, and states are counted down to −12 eV, or −17 for K 3p, Cm 6d and Cl 3p. A shell may have gaps between its marks, so its centre is a mean and needn't be a level. Weight in a distant band can pull a mark far out, and the centre too.", "In reality the 5f states of Cm are much changed by spin–orbit coupling and by correlation, which are left out, so their figures are only a rough guide.", "The shares of the highest filled and the lowest empty state are means over any states that are degenerate with them. Those within 0.3 eV can differ, since a flatter band nearby can outweigh that state.", "The rest of the states lies in shells that aren't named, such as most elements' outer s, or in no orbital, as between the atoms. Most metals' empty p shells aren't projected on, so their neighbours' counts and shares take in part of that weight.", "The d shell of Cm is wide enough to take in part of the neighbours' states, so its weight in the filled states can be too high.", "The remaining notes are on the crystal's structure and ground state.", "Nearly all the compounds of Cm from which the hull is built are copies of like elements' compounds, so a missing competing phase is likelier than usual.", "The gap of a halide in r²SCAN+rVV10 is typically 25 to 35% too narrow, by our tests.", "With spin–orbit coupling a gap in r²SCAN+rVV10 is usually too narrow, so it needn't be nearer the real one than the gap without.", "r²SCAN+rVV10 can choose the wrong magnetic order, or give one to a crystal that really has none."], "caution": "The crystal's structure or ground state is in some doubt; see the notes after the results.", "values": {"filled_shells": {"K 3p": {"electrons_per_atom": 6.0, "centre_eV": -11.13, "lower_mark_eV": -11.2, "upper_mark_eV": -11.0}, "Cm 6d": {"electrons_per_atom": 1.7, "centre_eV": null, "lower_mark_eV": null, "upper_mark_eV": -1.0}, "Cm 5f": {"electrons_per_atom": 7.1, "centre_eV": -1.14, "lower_mark_eV": -1.9, "upper_mark_eV": -0.3}, "Cl 3p": {"electrons_per_atom": 5.5, "centre_eV": -1.29, "lower_mark_eV": -2.4, "upper_mark_eV": -0.3}}, "shares_within_0.3_eV_of_the_valence_band_top_percent": {"Cl 3p": 80, "Cm 5f": 18, "Cm 6d": 1, "the rest": 1}, "shares_within_0.3_eV_of_the_conduction_band_bottom_percent": {"Cm 5f": 96, "Cl 3p": 2, "Cm 6d": 1, "the rest": 1}, "shares_of_the_highest_filled_state_percent": {"Cl 3p": 69, "Cm 5f": 27, "Cm 6d": 2, "the rest": 1}, "shares_of_the_lowest_empty_state_percent": {"Cm 5f": 97, "Cl 3p": 1, "the rest": 2}}, "structure": {"cell": {"a": 12.493, "b": 8.647, "c": 7.86}, "sites": [["K", "8d", 0.1713, 0.006, 0.0565], ["Cm", "4c", 0.0064, 0.25, 0.5783], ["Cl", "4c", 0.0068, 0.25, 0.9293], ["Cl", "4c", 0.1829, 0.25, 0.373], ["Cl", "4c", 0.2928, 0.25, 0.8376], ["Cl", "8d", 0.0767, 0.5444, 0.6688]], "relaxed_in": "r²SCAN+rVV10", "starting_structure": "a guess, made by putting other elements into another crystal's structure, with its cell estimated from like compounds, by learned potentials and a fit to DFT's volumes"}, "ground_state": {"method": "r²SCAN+rVV10", "program": "our DFT code", "energy_above_hull_meV_per_atom": 0, "magnetic_order": "antiferromagnetic"}, "notes_on_the_results": {"notes": ["Part of Cm 6d lies far down, among the s bands, which pull its lower mark down to −13.5 eV, and can pull its centre too, which comes out at −4.08 eV, so neither is given as a value.", "The highest energy at which K 3p holds most of the states is −10.96 eV, and the next band begins 7.75 eV above that.", "The remaining notes are on the crystal's structure and ground state.", "The ground state's band edges weren't searched for again with spin–orbit coupling, so its gap with that may be too wide."]}, "run_times": {"this_property": ["Our DFT code, r²SCAN+rVV10 single point with density of states (32 atoms, 36 k-points, 245-point k-mesh for the density of states, spin-polarised): 8.8 min on 16 vCPUs (Intel Xeon)."]}}